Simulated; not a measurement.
{"material": "Pm-3m LaAlO₃(110) on Pca2₁ ZrO₂(110)", "family": "junctions of semiconductors and insulators", "design": {"substrate": "ZrO2 Pca2_1", "film": "LaAlO3 Pm-3m", "fit": 1}, "method": "One abrupt interface between two stoichiometric slabs in vacuum, at 0 K, with the film strained to the substrate. Indices are on the axes of each space group's standard setting. Each crystal was relaxed beforehand in r²SCAN+rVV10 in VASP. The learned potential PET-MAD ranked its faces and endings, and with D3 chose the arrangement, and but for magnetic metals and some other magnets set the film's thinning and inner displacements and each slab's far face, which DFT holds as they are. r²SCAN+rVV10 in our DFT code (PAW, 480 eV, dipole correction) relaxed up to 6 Å on each side of the interface, and the same atoms of each slab alone, for up to three pairs of endings. The values are those of the pair with the highest work of separation less the cost of its two cuts, which is the potential's less what the bare slabs gain in DFT. Band edges are those of the unstrained bulk crystals in HSE06, plus any spin–orbit shift from r²SCAN in VASP, lined up by the atoms' potentials in each slab's middle, and followed to the interface along any field there.", "check_against_measurements": {"summary": "The valence offsets were compared with published measurements on 103 pairs, whatever face was measured, and the conduction offsets on 40, many of them derived from measured gaps. They were 0.91 and 0.93 eV off (root mean square). Half of the valence offsets were within 0.38 eV, but 19 missed by over 1 eV, and the worst by 3.9 eV. Sorted afterwards, those with a face that is said to be made neutral by a partly filled plane, or with a warning of a field, did no better than predicting no change, and those with a gap of over 6 eV were about 1.2 eV off. The work and the dipole are unchecked. About a fifth of the library was added after this comparison: most of its magnets, ordered alloys and semimetals, every crystal of over 24 atoms, and those with Pr, Nd or a noble gas.", "properties": {"valence offset": {"bar": "missed, with a mean error in a change of 0.92 eV, against a bar of 0.35 and 1.76 for predicting no change", "least_change_taken_as_resolved": "0.95 eV"}, "conduction offset": {"bar": "missed, with a mean error in a change of 0.70 eV, against a bar of 0.35 and 1.42 for predicting no change", "least_change_taken_as_resolved": "0.95 eV"}}}, "warnings": ["Nothing tests how far the two crystals would react in time, or whether this interface could be grown. Other faces, endings or oxygen contents can give very different values."], "caution": "Some of these results are doubtful; see the notes after them.", "substrate": {"formula": "ZrO2", "space_group": "Pca2_1", "lattice_lengths_A": [5.272, 5.064, 5.085], "face": "(110)", "cells_in_the_ending": 1, "outer_planes_before_relaxing": "ZrO₃, Zr at 0.4 Å, O at 0.9 Å, O at 1.3 Å", "on_the_relaxed_bare_face": "each element's outermost atom lies at a depth of 0.0 Å for O and 0.4 Å for Zr", "hse06_gap_eV": 5.5, "r2scan_rvv10_gap_without_spin_orbit_coupling_eV": 4.39, "spin_orbit_coupling_included": true, "bare_ionisation_energy_eV": 6.95, "bare_electron_affinity_eV": 1.45}, "film": {"formula": "LaAlO3", "space_group": "Pm-3m", "lattice_lengths_A": [3.775, 3.775, 3.775], "face": "(110)", "cells_in_the_ending": 1, "outer_planes_before_relaxing": "O, LaAlO at 1.3 Å, O₂ at 2.7 Å (the cut goes through a plane of O₂, and leaves it partly filled, with O)", "on_the_relaxed_bare_face": "each element's outermost atom lies at a depth of 0.0 Å for O, 1.0 Å for La and 1.1 Å for Al", "note": "The lattice lengths are the unstrained crystal's, and the bare levels the strained film's.", "hse06_gap_eV": 4.87, "r2scan_rvv10_gap_without_spin_orbit_coupling_eV": 4.0, "spin_orbit_coupling_included": true, "bare_ionisation_energy_eV": 7.73, "bare_electron_affinity_eV": 2.86}, "fit": "2 cells of LaAlO₃(110) on 1 of ZrO₂(110), with [1-10] along [001], in 37.2 Å² and 130 atoms; the film is strained by −3.2% and −4.7% in the plane and +2.1% along its normal", "values": {"valence_offset_eV": 0.28, "conduction_offset_eV": -0.36, "work_of_separation_J_per_m2": 2.18, "shortest_distance_across_A": 2.07, "interface_dipole_eV": 1.05, "alignment": "straddling (type I), with the lower conduction edge in LaAlO₃ and the higher valence edge in LaAlO₃"}, "standard_errors": {}, "definitions": {"valence_offset_eV": "The film's valence edge less the substrate's.", "conduction_offset_eV": "The film's conduction edge less the substrate's.", "work_of_separation_J_per_m2": "The energy to part the interface into two relaxed slabs, with the film still strained.", "shortest_distance_across_A": "The shortest distance between an atom of the substrate and one of the film.", "interface_dipole_eV": "How far joining raises the film's levels against the substrate's, from where a common vacuum level puts them."}, "search": ["the learned potential PET-MAD, with D3's dispersion, relaxed 32 placings of 2 pairs of endings, and has a work of separation of 2.35 J/m² for this one", "ZrO₂ ends, before relaxing and in one cell of its face, in ZrO₃, Zr at 0.4 Å, O at 0.9 Å, O at 1.3 Å", "LaAlO₃ ends, before relaxing and in one cell of its face, in O, LaAlO at 1.3 Å, O₂ at 2.7 Å (the cut goes through a plane of O₂, and leaves it partly filled, with O)"], "other_endings": ["in the same DFT with ZrO₂ ending in O, Zr₂O at 0.6 Å, O₂ at 0.9 Å, ZrO₃ at 2.4 Å, which ranks 0.45 J/m² behind: valence offset −0.72 eV, conduction offset −1.35 eV, dipole −0.05 eV and work of separation 1.88 J/m², with a bare ionisation energy of 7.05 eV for ZrO₂ and O–Zr nearest across (its joined cell's furthest atom, of La, moved 0.46 Å)"], "bonding": "shortest distance across 2.07 Å (O–Zr, the film's atom first); contacts within 1.17 times their covalent radii and 0.7 Å of both atoms' shortest: O–Zr 5.4 per nm² at 2.07–2.08 Å, La–O 8.1 per nm² at 2.43–2.79 Å", "structure": {"cell_A": [[5.085, 0.0, 0.0], [0.0, 7.31, 0.0], [0.0, 0.0, 50.4]], "symbols": "O O O Zr Zr O O Zr Zr O O O O O O Zr Zr O O Zr Zr O O O O O O Zr Zr O O Zr Zr O O O O O O Zr Zr O O Zr Zr O O O O O O Zr Zr O O Zr Zr O O O O La Al O O O La Al O O O La Al O O O La Al O O O La Al O O O La Al O O O La Al O O O La Al O O O La Al O O O La Al O O O La Al O O O La Al O O O La Al O O O La Al O O", "substrate_atoms": 60, "positions_from_the_learned_potential_A": [[1.22, 3.36, 6.73], [3.44, 0.46, 6.76], [3.85, 3.26, 6.94], [0.04, 4.95, 7.18], [5.02, 1.58, 7.21], [0.86, 6.87, 7.27], [3.31, 5.37, 8.09], [2.55, 3.38, 8.52], [2.57, 7.21, 8.53], [1.28, 1.69, 8.84], [0.77, 4.56, 8.95], [3.85, 1.62, 8.96], [1.26, 6.86, 10.34], [3.26, 3.97, 10.38], [3.81, 6.76, 10.5], [0.03, 1.26, 10.65], [5.07, 5.09, 10.79], [0.71, 3.1, 11.25], [3.25, 1.59, 11.7], [2.55, 6.93, 12.21], [2.55, 3.4, 12.34], [1.27, 5.25, 12.46], [0.71, 0.7, 12.56], [3.81, 5.11, 12.59], [1.27, 3.08, 14.01], [3.25, 0.18, 14.04], [3.81, 2.94, 14.14], [0.01, 4.8, 14.26], [0.01, 1.26, 14.39], [0.71, 6.6, 14.9], [3.25, 5.1, 15.35], [2.55, 3.13, 15.86], [2.55, 6.9, 15.99], [1.27, 1.45, 16.12], [0.71, 4.2, 16.21], [3.81, 1.31, 16.24], [1.27, 6.58, 17.66], [3.25, 3.69, 17.69], [3.81, 6.45, 17.79], [0.01, 0.99, 17.92], [0.01, 4.77, 18.04], [0.71, 2.8, 18.55], [3.27, 1.3, 19.01], [2.54, 6.62, 19.47], [2.55, 3.11, 19.62], [1.26, 4.96, 19.76], [0.76, 0.42, 19.88], [3.8, 4.82, 19.93], [1.25, 2.84, 21.31], [3.36, 7.12, 21.28], [3.78, 2.69, 21.4], [5.07, 4.49, 21.64], [5.08, 1.02, 21.7], [0.72, 6.28, 22.25], [3.37, 4.81, 22.97], [2.5, 2.79, 23.12], [2.56, 6.77, 23.11], [1.32, 1.12, 23.26], [0.7, 3.83, 23.63], [3.84, 1.08, 23.45], [3.31, 2.94, 43.67], [4.22, 1.11, 42.64], [1.85, 2.94, 42.56], [1.55, 1.11, 42.81], [0.44, 2.94, 41.31], [2.92, 2.93, 41.11], [1.72, 1.11, 39.82], [4.28, 2.94, 39.87], [4.28, 1.11, 39.86], [3.03, 2.94, 38.46], [0.48, 2.94, 38.52], [4.27, 1.11, 37.14], [1.73, 2.94, 37.14], [1.73, 1.11, 37.14], [0.46, 2.94, 35.77], [3.0, 2.94, 35.78], [1.73, 1.11, 34.41], [4.27, 2.94, 34.41], [4.27, 1.11, 34.41], [3.0, 2.94, 33.05], [0.46, 2.94, 33.05], [4.27, 1.11, 31.69], [1.73, 2.94, 31.69], [1.73, 1.11, 31.69], [0.5, 2.95, 30.28], [3.06, 2.9, 30.4], [1.73, 1.1, 29.08], [4.26, 2.95, 28.92], [4.37, 1.11, 28.95], [2.81, 2.86, 27.83], [0.22, 3.03, 27.31], [4.25, 1.1, 26.12], [1.8, 2.96, 26.42], [1.56, 1.1, 26.23], [3.07, 2.92, 25.12], [3.31, 6.59, 43.67], [4.22, 4.77, 42.64], [1.85, 6.59, 42.56], [1.55, 4.76, 42.81], [0.44, 6.59, 41.31], [2.92, 6.59, 41.11], [1.72, 4.77, 39.82], [4.28, 6.59, 39.87], [4.28, 4.76, 39.86], [3.03, 6.59, 38.46], [0.48, 6.59, 38.52], [4.27, 4.76, 37.14], [1.73, 6.59, 37.14], [1.73, 4.76, 37.14], [0.46, 6.59, 35.77], [3.0, 6.59, 35.78], [1.73, 4.76, 34.41], [4.27, 6.59, 34.41], [4.27, 4.76, 34.41], [3.0, 6.59, 33.05], [0.46, 6.59, 33.05], [4.27, 4.76, 31.69], [1.73, 6.59, 31.69], [1.73, 4.76, 31.69], [0.5, 6.58, 30.28], [3.06, 6.63, 30.4], [1.71, 4.76, 28.99], [4.27, 6.57, 28.93], [4.24, 4.76, 29.08], [2.84, 6.67, 27.84], [0.26, 6.51, 27.37], [4.47, 4.72, 25.39], [1.81, 6.56, 26.45], [1.71, 4.77, 26.23], [3.04, 6.57, 25.11]], "relaxed_positions_A": [[1.22, 3.36, 6.73], [3.44, 0.46, 6.76], [3.85, 3.26, 6.94], [0.04, 4.95, 7.18], [5.02, 1.58, 7.21], [0.86, 6.87, 7.27], [3.31, 5.37, 8.09], [2.55, 3.38, 8.52], [2.57, 7.21, 8.53], [1.28, 1.69, 8.84], [0.77, 4.56, 8.95], [3.85, 1.62, 8.96], [1.26, 6.86, 10.34], [3.26, 3.97, 10.38], [3.81, 6.76, 10.5], [0.03, 1.26, 10.65], [5.07, 5.09, 10.79], [0.71, 3.1, 11.25], [3.25, 1.59, 11.7], [2.55, 6.93, 12.21], [2.55, 3.4, 12.34], [1.27, 5.25, 12.46], [0.71, 0.7, 12.56], [3.81, 5.11, 12.59], [1.27, 3.08, 14.01], [3.25, 0.18, 14.04], [3.81, 2.94, 14.14], [0.01, 4.8, 14.26], [0.01, 1.26, 14.39], [0.71, 6.6, 14.9], [3.25, 5.1, 15.35], [2.55, 3.13, 15.86], [2.55, 6.9, 15.99], [1.27, 1.45, 16.12], [0.71, 4.2, 16.21], [3.81, 1.31, 16.24], [1.27, 6.58, 17.66], [3.25, 3.69, 17.69], [3.81, 6.45, 17.79], [0.01, 0.99, 17.92], [0.01, 4.77, 18.04], [0.71, 2.8, 18.55], [3.27, 1.3, 19.01], [2.54, 6.62, 19.48], [2.55, 3.11, 19.63], [1.26, 4.97, 19.76], [0.76, 0.42, 19.88], [3.81, 4.81, 19.92], [1.25, 2.85, 21.31], [3.37, 7.1, 21.28], [3.78, 2.69, 21.41], [5.07, 4.49, 21.66], [5.08, 1.03, 21.71], [0.74, 6.27, 22.27], [3.36, 4.8, 22.98], [2.5, 2.79, 23.13], [2.58, 6.77, 23.12], [1.34, 1.12, 23.25], [0.69, 3.82, 23.63], [3.86, 1.07, 23.46], [3.27, 2.92, 43.73], [4.18, 1.1, 42.7], [1.81, 2.92, 42.62], [1.51, 1.1, 42.87], [0.4, 2.92, 41.37], [2.88, 2.92, 41.17], [1.68, 1.1, 39.88], [4.24, 2.92, 39.93], [4.24, 1.1, 39.92], [2.99, 2.92, 38.52], [0.44, 2.92, 38.58], [4.23, 1.1, 37.2], [1.69, 2.92, 37.2], [1.69, 1.1, 37.2], [0.42, 2.92, 35.84], [2.96, 2.92, 35.84], [1.69, 1.1, 34.47], [4.23, 2.92, 34.47], [4.23, 1.1, 34.47], [2.96, 2.92, 33.11], [0.42, 2.92, 33.11], [4.23, 1.1, 31.75], [1.69, 2.92, 31.75], [1.69, 1.1, 31.75], [0.46, 2.94, 30.31], [3.01, 2.88, 30.44], [1.69, 1.1, 29.12], [4.22, 2.95, 28.96], [4.33, 1.1, 28.94], [2.79, 2.85, 27.85], [0.2, 3.04, 27.35], [4.2, 1.09, 26.23], [1.76, 2.95, 26.43], [1.5, 1.09, 26.26], [3.04, 2.89, 25.14], [3.27, 6.58, 43.73], [4.18, 4.75, 42.7], [1.81, 6.58, 42.62], [1.51, 4.75, 42.87], [0.4, 6.58, 41.37], [2.88, 6.58, 41.17], [1.68, 4.75, 39.88], [4.24, 6.58, 39.93], [4.24, 4.75, 39.92], [2.99, 6.58, 38.52], [0.44, 6.58, 38.58], [4.23, 4.75, 37.2], [1.69, 6.58, 37.2], [1.69, 4.75, 37.2], [0.42, 6.58, 35.84], [2.96, 6.58, 35.84], [1.69, 4.75, 34.47], [4.23, 6.58, 34.47], [4.23, 4.75, 34.47], [2.96, 6.58, 33.11], [0.42, 6.58, 33.11], [4.23, 4.75, 31.75], [1.69, 6.58, 31.75], [1.69, 4.75, 31.75], [0.46, 6.57, 30.32], [3.01, 6.63, 30.44], [1.67, 4.75, 29.02], [4.23, 6.56, 28.97], [4.19, 4.75, 29.12], [2.81, 6.66, 27.86], [0.22, 6.46, 27.39], [4.42, 4.7, 25.45], [1.78, 6.55, 26.47], [1.69, 4.76, 26.23], [3.02, 6.58, 25.14]], "largest_force_eV_per_A": 0.047}, "notes_on_the_results": {"warnings": ["In the slab of LaAlO₃, the elements' potentials have shifted from the bulk's by amounts that differ by 0.48 eV, and their mean places its edges.", "LaAlO₃'s bare levels, and so the dipole, are those of its partly filled plane, and may be far from a real surface's. So may the line-up, where the crystals hardly bond."]}, "run_times": ["structure search with the learned potential PET-MAD and D3 (130 atoms): 322 s on 16 vCPUs (AMD EPYC).", "r²SCAN+rVV10 potentials and edges of a bulk crystal in our DFT code, 2 runs (5 to 12 atoms): 4 to 8 s each on 16 vCPUs (AMD EPYC, Intel Xeon).", "HSE06 band edges of a bulk crystal in our DFT code, 2 runs (5 to 12 atoms): 5 to 8 s each on 16 vCPUs (AMD EPYC).", "r²SCAN+rVV10 relaxation of a slab in our DFT code, 5 runs (60 to 130 atoms): 52 to 352 s each on 16 vCPUs (Intel Xeon).", "r²SCAN+rVV10 single point of a slab in our DFT code, 5 runs (60 to 130 atoms): 39 to 299 s each on 16 vCPUs (Intel Xeon)."]}